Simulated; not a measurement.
{"formula": "Al4SnSe7", "space_group": "Pc", "property": "effective masses", "method": {"name": "r²SCAN+rVV10 without spin–orbit coupling or phonons, as the bare bands' conductivity masses, averaged over each edge's carriers at 300 K", "program": "The DFT code and BoltzTraP2 26.3.1", "known_error": "In our tests against HSE06 with spin–orbit coupling, r²SCAN's mean masses were 8% off for the electrons of 12 semiconductors and 13% off for the holes of nine, which were mostly too light."}, "notes": ["A carrier's mass is the harmonic mean over directions.", "The distance to the next band is the least at one k-point, among the states within 0.1 eV of the edge.", "Spin–orbit coupling on its heavy atoms can change the masses markedly.", "Coordinates of k are in the reciprocal axes of the conventional cell.", "The remaining notes are on the crystal's structure and ground state.", "The gap in r²SCAN+rVV10 is typically 20 to 30% too narrow, by our tests."], "structure": {"cell": {"a": 7.597, "b": 6.685, "c": 13.022, "beta": 106.45}, "sites": [["Al", "2a", 0, 0.0598, 0], ["Al", "2a", 0.2489, 0.4235, 0.5067], ["Al", "2a", 0.3708, 0.2467, 0.2404], ["Al", "2a", 0.5041, 0.0722, 0.0025], ["Sn", "2a", 0.8457, 0.3657, 0.1917], ["Se", "2a", 0.0914, 0.0582, 0.1922], ["Se", "2a", 0.2144, 0.2437, 0.9266], ["Se", "2a", 0.3669, 0.4165, 0.693], ["Se", "2a", 0.4807, 0.2654, 0.4364], ["Se", "2a", 0.6058, 0.053, 0.1946], ["Se", "2a", 0.7304, 0.2618, 0.9534], ["Se", "2a", 0.958, 0.2732, 0.4354]], "relaxed_in": "r²SCAN+rVV10", "starting_structure": "a guess, made by putting other elements into another crystal's structure, and relaxing or resizing it with learned potentials"}, "values": {"electron_mass_mₑ": 0.63, "electron_masses_by_direction_mₑ": {"at 4° from a": 0.3, "along b": 1.3, "at 4° from the normal to the ab plane": 1.4}, "electron_density_of_states_mass_mₑ": 1.5, "effective_density_of_conduction_states_at_300_K_per_cm3": 4.6e+19, "conduction_bottom_at": "near k = (0.01, 0.25, 0.12)", "distance_to_the_next_conduction_band_eV": 0.13, "hole_mass_mₑ": 2.4, "hole_masses_by_direction_mₑ": {"along a": 2.0, "along b": 2.6, "normal to the ab plane": 2.9}, "hole_density_of_states_mass_mₑ": 4.8, "effective_density_of_valence_states_at_300_K_per_cm3": 2.6e+20, "valence_top_at": "zone-boundary point k = (0.5, 0, 0)", "distance_to_the_next_valence_band_eV": 0.0}, "ground_state": {"method": "r²SCAN+rVV10", "program": "dft", "energy_above_hull_meV_per_atom": 0, "magnetic_order": "none"}, "run_times": {"this_property": ["r²SCAN+rVV10 single point with band energies, 7 runs (24 atoms, 18 k-points): from 10 s (bands at 2 k-points) to 2.7 min (bands at 320 k-points) on 16 vCPUs (AMD EPYC), summing to 9.5 min.", "BoltzTraP2, band interpolation and Boltzmann transport (24 atoms, 11 bands, 730 irreducible k-points): 17 s on 4 vCPUs (AMD EPYC).", "Together these used 2.6 vCPU-hours."]}}